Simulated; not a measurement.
{"formula": "CuPt2F12", "space_group": "P-1", "property": "orbital make-up of the electronic states", "method": {"name": "r²SCAN+U+rVV10 (U = 3 eV on Cu), with Löwdin's projections of the states", "program": "our DFT code", "known_error": "In our tests on eleven compounds of Cr to Ni, VASP's U, which acts on other orbitals than our DFT code's, gave the d states 1 to 9 points more of the valence edge, in one made the lowest empty state another band's, and moved the d states' centre up by up to 0.4 eV and the anion's p down by up to 0.6 in the five where those were compared, while another choice of orbitals often changes a share by 10 to 60% of itself."}, "notes": ["Our DFT code projects the states on free atoms' orbitals, made orthogonal by Löwdin's method, and our own script averages over energy, so counts and shares are approximate.", "A shell's centre is the mean energy of the middle 80% of its filled states, over all its element's atoms, and its marks are the means around their 10% and 90% points. Its count includes its share of the bonds, so a formally empty shell has one too.", "What a shell has below the lowest energy that is counted, as in the 2s bands of N, O and F, is left out, so its count can be short.", "Energies are from the Fermi level, and states are counted down to −12 eV. A shell may have gaps between its marks, so its centre is a mean and needn't be a level. Weight in a distant band can pull a mark far out, and the centre too.", "The U lowers the filled states of the shell that it acts on and raises the empty ones, so these figures depend on its size.", "Densities of states are of both spins, and are converged to about 5%, except beside narrow peaks and in dips. Those at the Fermi level are averaged over about 0.1 eV, so beside a steep edge they take in its tail.", "The rest of the states lies in shells that aren't named, such as most elements' outer s, or in no orbital, as between the atoms. Most metals' empty p shells aren't projected on, so their neighbours' counts and shares take in part of that weight.", "These states are calculated without spin–orbit coupling, which would split Pt 5d.", "The remaining notes are on the crystal's structure and ground state.", "The ground state's two gaps alone don't show whether spin–orbit coupling has inverted the bands.", "The magnetic orders were compared without spin–orbit coupling, which is strong on Pt, and can change which is lowest.", "r²SCAN+U+rVV10 can choose the wrong magnetic order, or give one to a crystal that really has none."], "caution": "The crystal's structure or ground state is in some doubt; see the notes after the results.", "structure": {"cell": {"a": 4.907, "b": 5.321, "c": 8.254, "alpha": 73.32, "beta": 88.53, "gamma": 63.31}, "sites": [["Cu", "1a", 0, 0, 0], ["Pt", "2i", 0.249, 0.5008, 0.7458], ["F", "2i", 0.0286, 0.2625, 0.4493], ["F", "2i", 0.0307, 0.2564, 0.1273], ["F", "2i", 0.0429, 0.2453, 0.795], ["F", "2i", 0.4437, 0.7425, 0.7001], ["F", "2i", 0.4777, 0.7391, 0.0459], ["F", "2i", 0.4773, 0.7444, 0.3675]], "relaxed_in": "r²SCAN+U+rVV10 (U = 3 eV on Cu)", "starting_structure": "a guess, made by putting other elements into another crystal's structure, and relaxing or resizing it with learned potentials"}, "values": {"filled_shells": {"Cu 3d": {"electrons_per_atom": 9.0, "centre_eV": -3.82, "lower_mark_eV": -6.3, "upper_mark_eV": -1.7}, "Pt 5d": {"electrons_per_atom": 7.1, "centre_eV": -4.4, "lower_mark_eV": -7.2, "upper_mark_eV": -0.3}, "F 2p": {"electrons_per_atom": 5.5, "centre_eV": -3.54, "lower_mark_eV": -6.5, "upper_mark_eV": -1.3}}, "states_at_the_fermi_level_per_eV_per_atom": 0.49, "mean_states_per_eV_per_atom_in_ranges_from_the_fermi_level": {"−1.5 to 0 eV": 0.49, "−0.3 to 0 eV": 0.72, "0 to 0.3 eV": 0.45, "0 to 1.5 eV": 0.09}, "shares_at_the_fermi_level_percent": {"F 2p": 56, "Pt 5d": 41, "Cu 3d": 1, "the rest": 1}, "states_at_the_fermi_level_per_eV_per_atom_of_its_element": {"Cu 3d": 0.11, "Pt 5d": 1.5, "F 2p": 0.34}}, "ground_state": {"method": "r²SCAN+U+rVV10", "program": "our DFT code", "energy_above_hull_meV_per_atom": 6, "magnetic_order": "ferromagnetic"}, "notes_on_the_results": {"notes": ["Within 1.5 eV of the Fermi level the density of states, per eV and atom and averaged over about 0.1 eV, is highest (1.19) at −0.35 eV. It stays above half of that from −0.58 to −0.08 eV. Within 1.5 eV of the Fermi level it is lowest (0.000) at +1.05 eV.", "The remaining notes are on the crystal's structure and ground state.", "The electrons with a U may settle in several states, and this is the lowest that a search found in this cell.", "The ground state's Fermi level lies about 0.3 eV below a gap of about 1.6 eV, with 2 holes between them for every 15 atoms.", "The crystal comes out as a metal with its U, which suits insulators: a U favours moments, and an order of charges or orbitals that would open a gap can be missed."]}, "run_times": {"this_property": ["Our DFT code, r²SCAN+U+rVV10 single point with density of states (15 atoms, 320 k-points, 2,025-point k-mesh for the density of states, spin-polarised): 3.3 min on 16 vCPUs (AMD EPYC)."]}}